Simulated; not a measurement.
{"material": "Pnma Nb₂C(100) on P4₂/nmc ZrO₂(001)", "family": "metals on semiconductors and insulators", "design": {"substrate": "ZrO2 P4_2/nmc", "film": "Nb2C", "fit": 1}, "method": "One abrupt interface between two stoichiometric slabs in vacuum, at 0 K, with the film strained to the substrate. Indices are on the axes of each space group's standard setting. Each crystal was relaxed beforehand in r²SCAN+rVV10 in VASP. The learned potential PET-MAD ranked its faces and endings, and with D3 chose the arrangement, and but for magnetic metals and some other magnets set the film's thinning and inner displacements and each slab's far face, which DFT holds as they are. r²SCAN+rVV10 in our DFT code (PAW, 480 eV, dipole correction) relaxed up to 6 Å on each side of the interface, and the same atoms of each slab alone, for up to three pairs of endings. The values are those of the pair with the highest work of separation less the cost of its two cuts, which is the potential's less what the bare slabs gain in DFT. Band edges are those of the unstrained bulk crystals in HSE06, plus any spin–orbit shift from r²SCAN in VASP, lined up by the atoms' potentials in each slab's middle, and followed to the interface along any field there.", "check_against_measurements": {"summary": "The barriers were compared with published measurements on 249 pairs, whatever face was measured and with a pair's two barriers related by its measured gap, and were 0.45 eV off for electrons and 0.53 for holes (root mean square), with the largest misses on wide gaps. Their differences between two substrates under one metal beat predicting none, though for electrons only narrowly without the gaps of over 5 eV, but those between two metals on one substrate didn't: they were 0.44 eV off against 0.38, though 70% of those measured at 0.2 eV or more had the right sign. The works were compared with those of 62 pairs, mostly from liquid drops on ceramics or glass and then raised by 28% (the median by which the solid metals' calculated surface energies exceed their liquids' measured surface tensions), and were 0.76 J/m² too high on average, most of all on nitrides, SiC and diamond, and their differences were worse than predicting none (1.04 against 0.54 J/m²). The dipole is unchecked. Where two metals' barriers were calculated to differ by 0.65 eV or more, the measured difference was typically a third of that, so a ranking of metals is the calculation's, and may not hold in real contacts. The 25 electron barriers that were calculated at 0.6 eV or less, with 1.5 eV or more for holes, were 0.5 eV too low on average. About a fifth of the library was added after this comparison: most of its magnets, ordered alloys and semimetals, every crystal of over 24 atoms, and those with Pr, Nd or a noble gas. Eleven electron barriers with those metals, seven of them Cr's, were then 0.77 eV off, or 0.43 without Cr on BN, which was 2.2 eV too low. Three more were stopped unfinished.", "properties": {"electron barrier": {"bar": "missed, with an error in a change of substrate of 0.63 eV, against a bar of 0.40 and 1.31 for predicting no change", "least_change_taken_as_resolved": "0.65 eV"}, "hole barrier": {"bar": "missed, with an error in a change of substrate of 0.80 eV, against a bar of 0.40 and 1.71 for predicting no change", "least_change_taken_as_resolved": "0.8 eV"}}, "failed": {"a barrier's change between two metals on one substrate": "an error of 0.44 eV, against a bar of 0.40 and 0.38 for predicting no change", "work of separation": "an error in a change of 1.04 J/m², against a bar of 0.45 and 0.54 for predicting no change"}}, "known_limit": "Against measurements of liquid metals on crystals with a gap, this method's works of separation did worse than predicting no change. They are those of ideal, clean faces, and can be many times the measured ones, above all on diamond, SiC and nitrides.", "warnings": ["Nothing tests how far the two crystals would react in time, or whether this interface could be grown. Other faces, endings or oxygen contents can give very different values."], "substrate": {"formula": "ZrO2", "space_group": "P4_2/nmc", "lattice_lengths_A": [3.596, 3.596, 5.201], "face": "(001)", "cells_in_the_ending": 1, "outer_planes_before_relaxing": "O, Zr at 1.0 Å, O at 2.1 Å, O at 2.6 Å", "on_the_relaxed_bare_face": "each element's outermost atom lies at a depth of 0.0 Å for O and 0.9 Å for Zr", "hse06_gap_eV": 5.69, "r2scan_rvv10_gap_without_spin_orbit_coupling_eV": 4.58, "spin_orbit_coupling_included": true, "bare_ionisation_energy_eV": 8.9, "bare_electron_affinity_eV": 3.21}, "film": {"formula": "Nb2C", "space_group": "Pnma", "lattice_lengths_A": [10.951, 3.088, 4.964], "face": "(100)", "cells_in_the_ending": 1, "outer_planes_before_relaxing": "Nb, C at 0.9 Å, Nb at 1.7 Å, Nb at 2.7 Å", "on_the_relaxed_bare_face": "each element's outermost atom lies at a depth of 0.0 Å for Nb and 0.6 Å for C", "note": "The lattice lengths are the unstrained crystal's, and the bare levels the strained film's.", "bare_work_function_eV": 3.58}, "fit": "5 cells of Nb₂C(100) on 6 of ZrO₂(001), with [001] along [110], in 77.6 Å² and 216 atoms; the film is strained by +2.4% and −1.2% in the plane and −0.5% along its normal", "values": {"electron_barrier_eV": 1.1, "hole_barrier_eV": 4.6, "work_of_separation_J_per_m2": 2.16, "shortest_distance_across_A": 1.99, "interface_dipole_eV": -0.72}, "standard_errors": {"electron_barrier_eV": 0.06, "hole_barrier_eV": 0.06, "interface_dipole_eV": 0.13}, "definitions": {"electron_barrier_eV": "The substrate's conduction edge less the Fermi level.", "hole_barrier_eV": "The Fermi level less the substrate's valence edge.", "work_of_separation_J_per_m2": "The energy to part the interface into two relaxed slabs, with the film still strained.", "shortest_distance_across_A": "The shortest distance between an atom of the substrate and one of the film.", "interface_dipole_eV": "How far joining raises the film's levels against the substrate's, from where a common vacuum level puts them.", "standard_errors": "Rough allowances for tied endings, a field in a slab, charge in r²SCAN's bands or a semimetal's gap on the k-mesh. They aren't statistical, and leave out the method's own error."}, "search": ["the learned potential PET-MAD, with D3's dispersion, relaxed 30 placings of 2 pairs of endings, and has a work of separation of 2.29 J/m² for this one", "ZrO₂ ends, before relaxing and in one cell of its face, in O, Zr at 1.0 Å, O at 2.1 Å, O at 2.6 Å", "Nb₂C ends, before relaxing and in one cell of its face, in Nb, C at 0.9 Å, Nb at 1.7 Å, Nb at 2.7 Å"], "other_endings": ["in the same DFT with Nb₂C ending in another arrangement of the same planes, which ranks 0.16 J/m² behind: electron barrier 1.22 eV, hole barrier 4.48 eV, dipole −0.98 eV and work of separation 2.15 J/m², with a bare work function of 3.44 eV for Nb₂C and Nb–O nearest across (its joined cell's furthest atom, of Zr, moved 0.99 Å)", "another pair of endings ties with the first, in this ranking or in the potential's alone, so its values could have come first"], "bonding": "shortest distance across 1.99 Å (Nb–O, the film's atom first); contacts within 1.17 times their covalent radii and 0.7 Å of both atoms' shortest: Nb–O 10.3 per nm² at 1.99–2.49 Å, C–Zr 1.3 per nm² at 2.49 Å", "structure": {"cell_A": [[3.596, 3.596, 0.0], [-10.788, 10.788, 0.0], [0.0, 0.0, 48.0]], "symbols": "O Zr O O Zr O O Zr O O Zr O O Zr O O Zr O O Zr O O Zr O O Zr O O Zr O O Zr O O Zr O O Zr O O Zr O O Zr O O Zr O O Zr O O Zr O O Zr O O Zr O O Zr O O Zr O O Zr O O Zr O O Zr O O Zr O O Zr O O Zr O O Zr O O Zr O O Zr O O Zr O O Zr O O Zr O O Zr O O Zr O O Zr O O Zr O O Zr O O Zr O O Zr O O Zr O Nb C Nb Nb C Nb Nb C Nb Nb C Nb Nb C Nb Nb C Nb Nb C Nb Nb C Nb Nb C Nb Nb C Nb Nb C Nb Nb C Nb Nb C Nb Nb C Nb Nb C Nb Nb C Nb Nb C Nb Nb C Nb Nb C Nb Nb C Nb Nb C Nb Nb C Nb Nb C Nb Nb C Nb Nb C Nb Nb C Nb Nb C Nb Nb C Nb Nb C Nb Nb C Nb", "substrate_atoms": 126, "positions_from_the_learned_potential_A": [[-5.41, 7.2, 6.88], [-5.41, 9.0, 7.83], [-7.21, 9.0, 8.77], [-5.41, 7.2, 9.5], [-3.61, 10.79, 10.47], [-7.2, 8.99, 11.48], [-5.4, 7.19, 12.08], [-5.39, 8.99, 13.09], [-7.19, 8.99, 14.13], [-5.39, 7.19, 14.65], [-7.19, 7.19, 15.69], [-7.19, 8.99, 16.73], [-5.39, 7.19, 17.25], [-5.39, 8.99, 18.29], [-7.21, 9.01, 19.38], [-5.29, 7.45, 20.02], [-7.21, 7.27, 20.75], [-7.61, 8.81, 21.97], [-4.87, 7.6, 23.01], [-5.43, 9.05, 24.36], [-7.49, 8.91, 24.66], [-5.41, 10.8, 6.88], [-5.41, 12.59, 7.83], [-7.21, 12.6, 8.77], [-5.41, 10.8, 9.5], [-7.21, 10.79, 10.47], [-7.2, 12.59, 11.48], [-5.4, 10.79, 12.08], [-5.39, 12.59, 13.09], [-7.19, 12.59, 14.13], [-5.39, 10.79, 14.65], [-7.19, 10.79, 15.69], [-7.19, 12.59, 16.73], [-5.39, 10.79, 17.25], [-5.39, 12.59, 18.29], [-7.17, 12.93, 19.22], [-5.5, 10.82, 19.95], [-7.2, 10.63, 21.11], [-7.0, 12.57, 21.77], [-5.79, 10.52, 22.92], [-5.62, 12.5, 23.45], [-7.51, 12.96, 24.28], [-1.82, 3.6, 6.88], [-1.81, 5.4, 7.83], [-3.61, 5.4, 8.77], [-1.81, 3.6, 9.5], [-0.02, 7.19, 10.47], [-3.6, 5.4, 11.48], [-1.8, 3.6, 12.08], [-1.8, 5.39, 13.09], [-3.6, 5.39, 14.13], [-1.8, 3.6, 14.65], [-3.6, 3.6, 15.69], [-3.6, 5.39, 16.73], [-1.8, 3.6, 17.25], [-1.8, 5.39, 18.29], [-3.63, 5.38, 19.34], [-1.79, 3.7, 19.94], [-3.65, 3.74, 20.82], [-3.48, 5.56, 21.95], [-1.61, 3.72, 22.62], [-1.73, 5.54, 23.49], [-3.38, 5.1, 24.56], [-1.82, 7.2, 6.88], [-1.81, 9.0, 7.83], [-3.61, 9.0, 8.77], [-1.81, 7.2, 9.5], [-3.61, 7.19, 10.47], [-3.6, 8.99, 11.48], [-1.8, 7.19, 12.08], [-1.8, 8.99, 13.09], [-3.6, 8.99, 14.13], [-1.8, 7.19, 14.65], [-3.6, 7.19, 15.69], [-3.6, 8.99, 16.73], [-1.8, 7.19, 17.25], [-1.8, 8.99, 18.29], [-3.58, 9.19, 19.32], [-1.87, 7.27, 19.89], [-3.53, 7.47, 21.08], [-3.03, 9.28, 21.83], [-1.67, 7.31, 22.55], [-5.15, 5.6, 23.47], [-3.38, 9.62, 24.34], [-9.01, 10.8, 6.88], [1.78, 1.8, 7.83], [-0.02, 1.81, 8.77], [-9.01, 10.8, 9.5], [3.58, 3.6, 10.47], [-0.01, 1.8, 11.48], [-8.99, 10.79, 12.08], [1.8, 1.8, 13.09], [-0.0, 1.8, 14.13], [-8.99, 10.79, 14.65], [0.0, 0.0, 15.69], [-0.0, 1.8, 16.73], [-8.99, 10.79, 17.25], [1.8, 1.8, 18.29], [0.02, 1.9, 19.39], [-8.87, 10.97, 19.95], [-10.7, 10.75, 20.81], [-0.2, 1.67, 22.0], [-8.99, 10.88, 22.69], [1.38, 1.71, 23.76], [-0.51, 1.41, 24.74], [1.78, 3.6, 6.88], [1.78, 5.4, 7.83], [-0.02, 5.4, 8.77], [1.78, 3.6, 9.5], [-0.02, 3.6, 10.47], [-0.01, 5.4, 11.48], [1.8, 3.6, 12.08], [1.8, 5.39, 13.09], [-0.0, 5.39, 14.13], [1.8, 3.6, 14.65], [-0.0, 3.6, 15.69], [-0.0, 5.39, 16.73], [1.8, 3.6, 17.25], [1.8, 5.39, 18.29], [-0.01, 5.53, 19.32], [1.79, 3.74, 20.0], [-0.02, 3.56, 20.94], [0.04, 5.5, 21.86], [1.38, 3.45, 22.72], [1.66, 5.4, 23.23], [0.13, 5.9, 24.54], [0.74, 2.4, 41.12], [-9.88, 11.2, 40.56], [2.52, 4.18, 39.7], [-8.95, 12.14, 38.61], [1.68, 3.36, 37.79], [-7.12, 13.97, 36.96], [0.82, 2.49, 35.95], [-7.98, 13.11, 35.09], [2.64, 4.32, 34.23], [-8.87, 12.23, 33.22], [-0.07, 1.61, 32.36], [-7.09, 14.0, 31.5], [0.78, 2.46, 30.49], [-9.83, 11.28, 29.65], [2.54, 4.21, 28.84], [-8.96, 12.08, 27.71], [1.57, 3.25, 26.87], [-7.26, 13.88, 26.12], [-1.42, 4.56, 41.12], [-1.25, 2.57, 40.56], [0.36, 6.34, 39.7], [-0.32, 3.51, 38.61], [-0.47, 5.51, 37.79], [1.51, 5.34, 36.96], [-1.34, 4.65, 35.95], [0.65, 4.48, 35.09], [0.48, 6.48, 34.23], [-0.24, 3.6, 33.22], [-2.23, 3.76, 32.36], [1.54, 5.37, 31.5], [-1.38, 4.62, 30.5], [-1.21, 2.62, 29.67], [0.39, 6.37, 28.83], [-0.38, 3.46, 27.77], [-0.56, 5.45, 27.01], [1.42, 5.22, 26.24], [-3.58, 6.72, 41.12], [-3.41, 4.73, 40.56], [-1.8, 8.49, 39.7], [-2.48, 5.66, 38.61], [-2.63, 7.67, 37.79], [-0.65, 7.5, 36.96], [-3.49, 6.8, 35.95], [-1.51, 6.64, 35.09], [-1.68, 8.63, 34.23], [-2.4, 5.76, 33.22], [-4.39, 5.92, 32.36], [-0.62, 7.53, 31.5], [-3.54, 6.77, 30.49], [-3.36, 4.79, 29.66], [-1.76, 8.52, 28.86], [-2.53, 5.64, 27.75], [-2.63, 7.6, 26.93], [-0.67, 7.44, 26.13], [-5.73, 8.88, 41.12], [-5.56, 6.89, 40.56], [-3.96, 10.65, 39.7], [-4.64, 7.82, 38.61], [-4.79, 9.83, 37.79], [-2.81, 9.65, 36.96], [-5.65, 8.96, 35.95], [-3.67, 8.8, 35.09], [-3.83, 10.79, 34.23], [-4.55, 7.91, 33.22], [-6.54, 8.08, 32.36], [-2.78, 9.68, 31.5], [-5.69, 8.92, 30.5], [-5.52, 6.94, 29.64], [-3.93, 10.69, 28.83], [-4.68, 7.79, 27.71], [-4.85, 9.79, 26.81], [-2.83, 9.54, 26.25], [-7.89, 11.04, 41.12], [-7.72, 9.04, 40.56], [-6.11, 12.81, 39.7], [-6.79, 9.98, 38.61], [-6.95, 11.99, 37.79], [-4.97, 11.81, 36.96], [-7.81, 11.12, 35.95], [-5.82, 10.96, 35.09], [-5.99, 12.95, 34.23], [-6.71, 10.07, 33.22], [-8.7, 10.24, 32.36], [-4.94, 11.84, 31.5], [-7.85, 11.09, 30.5], [-7.68, 9.1, 29.66], [-6.09, 12.88, 28.85], [-6.77, 10.0, 27.81], [-6.94, 11.96, 26.95], [-4.92, 11.88, 26.32]], "relaxed_positions_A": [[-5.41, 7.2, 6.88], [-5.41, 9.0, 7.83], [-7.21, 9.0, 8.77], [-5.41, 7.2, 9.5], [-3.61, 10.79, 10.47], [-7.2, 8.99, 11.48], [-5.4, 7.19, 12.08], [-5.39, 8.99, 13.09], [-7.19, 8.99, 14.13], [-5.39, 7.19, 14.65], [-7.19, 7.19, 15.69], [-7.19, 8.99, 16.73], [-5.39, 7.19, 17.25], [-5.39, 8.99, 18.29], [-7.2, 8.95, 19.32], [-5.27, 7.42, 19.97], [-7.2, 7.29, 20.74], [-7.65, 8.81, 21.93], [-4.85, 7.66, 22.94], [-5.43, 9.13, 24.39], [-7.48, 8.88, 24.67], [-5.41, 10.8, 6.88], [-5.41, 12.59, 7.83], [-7.21, 12.6, 8.77], [-5.41, 10.8, 9.5], [-7.21, 10.79, 10.47], [-7.2, 12.59, 11.48], [-5.4, 10.79, 12.08], [-5.39, 12.59, 13.09], [-7.19, 12.59, 14.13], [-5.39, 10.79, 14.65], [-7.19, 10.79, 15.69], [-7.19, 12.59, 16.73], [-5.39, 10.79, 17.25], [-5.39, 12.59, 18.29], [-7.16, 12.84, 19.2], [-5.5, 10.78, 19.92], [-7.2, 10.64, 21.13], [-7.08, 12.57, 21.75], [-5.84, 10.52, 22.85], [-5.66, 12.5, 23.44], [-7.59, 13.0, 24.21], [-1.82, 3.6, 6.88], [-1.81, 5.4, 7.83], [-3.61, 5.4, 8.77], [-1.81, 3.6, 9.5], [-0.02, 7.19, 10.47], [-3.6, 5.4, 11.48], [-1.8, 3.6, 12.08], [-1.8, 5.39, 13.09], [-3.6, 5.39, 14.13], [-1.8, 3.6, 14.65], [-3.6, 3.6, 15.69], [-3.6, 5.39, 16.73], [-1.8, 3.6, 17.25], [-1.8, 5.39, 18.29], [-3.62, 5.33, 19.31], [-1.88, 3.52, 19.89], [-3.64, 3.82, 20.91], [-3.46, 5.61, 21.95], [-1.73, 3.72, 22.51], [-1.73, 5.55, 23.48], [-3.35, 5.06, 24.57], [-1.82, 7.2, 6.88], [-1.81, 9.0, 7.83], [-3.61, 9.0, 8.77], [-1.81, 7.2, 9.5], [-3.61, 7.19, 10.47], [-3.6, 8.99, 11.48], [-1.8, 7.19, 12.08], [-1.8, 8.99, 13.09], [-3.6, 8.99, 14.13], [-1.8, 7.19, 14.65], [-3.6, 7.19, 15.69], [-3.6, 8.99, 16.73], [-1.8, 7.19, 17.25], [-1.8, 8.99, 18.29], [-3.57, 9.17, 19.31], [-1.84, 7.23, 19.91], [-3.53, 7.53, 21.11], [-2.99, 9.33, 21.81], [-1.67, 7.37, 22.61], [-5.14, 5.71, 23.49], [-3.4, 9.62, 24.31], [-9.01, 10.8, 6.88], [1.78, 1.8, 7.83], [-0.02, 1.81, 8.77], [-9.01, 10.8, 9.5], [3.58, 3.6, 10.47], [-0.01, 1.8, 11.48], [-8.99, 10.79, 12.08], [1.8, 1.8, 13.09], [0.0, 1.8, 14.13], [-8.99, 10.79, 14.65], [0.0, 0.0, 15.69], [0.0, 1.8, 16.73], [-8.99, 10.79, 17.25], [1.8, 1.8, 18.29], [0.01, 1.82, 19.34], [-8.87, 10.89, 19.89], [-10.69, 10.73, 20.79], [-0.25, 1.65, 21.93], [-9.04, 10.87, 22.63], [1.32, 1.69, 23.72], [-0.57, 1.46, 24.68], [1.78, 3.6, 6.88], [1.78, 5.4, 7.83], [-0.02, 5.4, 8.77], [1.78, 3.6, 9.5], [-0.02, 3.6, 10.47], [-0.01, 5.4, 11.48], [1.8, 3.6, 12.08], [1.8, 5.39, 13.09], [0.0, 5.39, 14.13], [1.8, 3.6, 14.65], [0.0, 3.6, 15.69], [0.0, 5.39, 16.73], [1.8, 3.6, 17.25], [1.8, 5.39, 18.29], [-0.04, 5.25, 19.28], [1.79, 3.61, 19.98], [-0.05, 3.59, 20.88], [-0.04, 5.51, 21.81], [1.25, 3.47, 22.7], [1.63, 5.39, 23.17], [0.14, 5.87, 24.5], [0.71, 2.41, 41.11], [-9.91, 11.2, 40.55], [2.49, 4.18, 39.7], [-8.98, 12.14, 38.61], [1.65, 3.36, 37.79], [-7.15, 13.97, 36.96], [0.79, 2.49, 35.95], [-8.01, 13.12, 35.09], [2.61, 4.32, 34.23], [-8.9, 12.23, 33.22], [-0.1, 1.61, 32.36], [-7.12, 14.0, 31.5], [0.73, 2.44, 30.48], [-9.88, 11.26, 29.63], [2.49, 4.19, 28.8], [-9.01, 12.06, 27.69], [1.49, 3.22, 26.83], [-7.34, 13.82, 26.07], [-1.45, 4.57, 41.11], [-1.28, 2.57, 40.55], [0.33, 6.34, 39.7], [-0.35, 3.51, 38.61], [-0.5, 5.52, 37.79], [1.48, 5.34, 36.96], [-1.37, 4.65, 35.95], [0.62, 4.49, 35.09], [0.45, 6.48, 34.23], [-0.27, 3.6, 33.22], [-2.26, 3.77, 32.36], [1.51, 5.37, 31.5], [-1.43, 4.61, 30.48], [-1.26, 2.61, 29.64], [0.33, 6.35, 28.8], [-0.45, 3.46, 27.73], [-0.61, 5.45, 26.97], [1.37, 5.2, 26.22], [-3.61, 6.72, 41.11], [-3.44, 4.73, 40.55], [-1.83, 8.5, 39.7], [-2.51, 5.67, 38.61], [-2.66, 7.67, 37.79], [-0.68, 7.5, 36.96], [-3.52, 6.81, 35.95], [-1.54, 6.65, 35.09], [-1.71, 8.64, 34.23], [-2.43, 5.76, 33.22], [-4.42, 5.93, 32.36], [-0.65, 7.53, 31.5], [-3.58, 6.76, 30.48], [-3.4, 4.78, 29.62], [-1.82, 8.52, 28.83], [-2.56, 5.65, 27.7], [-2.65, 7.6, 26.89], [-0.68, 7.45, 26.08], [-5.76, 8.88, 41.11], [-5.59, 6.89, 40.55], [-3.99, 10.65, 39.7], [-4.67, 7.82, 38.61], [-4.82, 9.83, 37.79], [-2.84, 9.66, 36.96], [-5.68, 8.96, 35.95], [-3.7, 8.8, 35.09], [-3.86, 10.8, 34.23], [-4.58, 7.92, 33.22], [-6.57, 8.08, 32.36], [-2.81, 9.69, 31.5], [-5.74, 8.91, 30.48], [-5.55, 6.95, 29.61], [-3.97, 10.67, 28.78], [-4.69, 7.8, 27.66], [-4.92, 9.79, 26.74], [-2.84, 9.55, 26.22], [-7.92, 11.04, 41.11], [-7.75, 9.05, 40.55], [-6.14, 12.81, 39.7], [-6.82, 9.98, 38.61], [-6.98, 11.99, 37.79], [-5.0, 11.81, 36.96], [-7.84, 11.12, 35.95], [-5.85, 10.96, 35.09], [-6.02, 12.95, 34.23], [-6.74, 10.07, 33.22], [-8.73, 10.24, 32.36], [-4.97, 11.84, 31.5], [-7.89, 11.09, 30.49], [-7.73, 9.09, 29.62], [-6.15, 12.85, 28.83], [-6.81, 10.01, 27.78], [-7.02, 11.95, 26.93], [-4.99, 11.88, 26.24]], "largest_force_eV_per_A": 0.059}, "run_times": ["structure search with the learned potential PET-MAD and D3 (216 atoms): 399 s on 16 vCPUs (Intel Xeon).", "r²SCAN+rVV10 potentials and edges of a bulk crystal in our DFT code (6 atoms): 4 s on 16 vCPUs (AMD EPYC).", "HSE06 band edges of a bulk crystal in our DFT code (6 atoms): 6 s on 16 vCPUs (AMD EPYC).", "r²SCAN+rVV10 relaxation of a slab in our DFT code, 5 runs (90 to 216 atoms): 119 to 2,054 s each on 16 vCPUs (AMD EPYC, Intel Xeon).", "r²SCAN+rVV10 single point of a slab in our DFT code, 5 runs (90 to 216 atoms): 106 to 455 s each on 16 vCPUs (AMD EPYC, Intel Xeon)."]}